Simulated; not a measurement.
{"formula": "FrF2", "space_group": "I4/mmm", "property": "relaxed structure and formation energy", "method": {"name": "r²SCAN", "program": "dft", "known_error": "On oxides and halides in our tests, it missed measured formation enthalpies by 0.07 eV per atom and volumes by 1% on average."}, "notes": ["The values with spin–orbit coupling rest on a further run, with no atom moved and the spins started along c. All the others leave it out.", "The hull is built from a list of measured and predicted phases of these elements, in the same method. Most of those were relaxed by a learned potential and then loosely by DFT, which in a few left the potential's cell as it was.", "The formation energy is relative to bcc Fr (a calculated form, as the solid has never been made) and F₂ molecules.", "Our list of phases has no other structure of this formula, so none was compared.", "Nearly all the compounds of Fr from which the hull is built are copies of like elements' compounds, so a missing competing phase is likelier than usual.", "Francium has no stable isotope, so this crystal is radioactive.", "Its gap is called direct or indirect in the zone of the magnetic cell, which is twice as large as the crystal's primitive cell and folds its bands.", "Where the moments lie on non-metals, the gap in r²SCAN can be far narrower than a hybrid functional's.", "With spin–orbit coupling a gap in r²SCAN is usually too narrow, so it needn't be nearer the real one than the gap without.", "r²SCAN can choose the wrong magnetic order, or give one to a crystal that really has none."], "values": {"formation_energy_eV_per_atom": -1.992, "energy_above_hull_meV_per_atom": 0, "band_gap_eV": 2.46, "gap_is_direct": true, "least_direct_gap_eV": 2.46, "density_g_per_cm3": 5.86, "volume_Å3_per_atom": 24.64, "magnetic_order": "antiferromagnetic", "kind_of_order_is_decided_in_this_method": true, "net_moment_μB_per_formula_unit": 0.0, "formation_energy_with_spin_orbit_eV_per_atom": -1.996, "band_gap_with_spin_orbit_eV": 2.35, "dimensions_of_bonding": 3, "is_polar": false, "nearest_neighbours_Å": {"F–F": 1.97, "Fr–F": 3.01}, "neighbours": {"Fr": "10 F (2 at 3.01 and 8 at 3.20 Å)", "F": "1 F at 1.97 Å and 5 Fr (1 at 3.01 and 4 at 3.20 Å)"}, "lowest_mixture_of_other_formulas": [{"formula": "FrF3", "space_group": "P2_12_12_1", "share_of_atoms": 0.667, "formation_energy_eV_per_atom": -1.526, "structure_is_by_analogy": true}, {"formula": "FrF", "space_group": "Fm-3m", "share_of_atoms": 0.333, "formation_energy_eV_per_atom": -2.761, "structure_is_by_analogy": true}], "energy_above_that_mixture_meV_per_atom": -55}, "structure": {"cell": {"a": 4.302, "c": 7.991}, "sites": [["Fr", "2a", 0, 0, 0], ["F", "4e", 0, 0, 0.377]], "relaxed_in": "r²SCAN", "before_relaxation": {"source": "a guess, made by putting other elements into another crystal's structure, with its cell estimated from like compounds, by learned potentials and a fit to DFT's volumes", "space_group": "I4/mmm", "cell": {"a": 4.381, "c": 7.693}, "sites": [["Fr", "2a", 0, 0, 0], ["F", "4e", 0, 0, 0.3691]]}}, "notes_on_the_results": {"notes": ["DFT reaches this structure both by itself and after a learned potential has taken the relaxation's first steps. No distortion of lower symmetry was looked for, except any that an order of spins or orbitals brings, so the crystal may be unstable against one.", "The relaxed crystal is itself among the listed phases, one built by analogy with a form of CsF₂."]}, "run_times": {"relaxation_and_ground_state": ["The learned potential PET-MAD, first guess at the structure, which DFT may not use (3 atoms): 8 s on 4 vCPUs (AMD EPYC).", "r²SCAN single point, 16 runs: from 3 s (3 atoms, 128 k-points, light settings) to 61 s (6 atoms, 300 k-points, spin-polarised) on 4 vCPUs (Intel Xeon), summing to 4.3 min.", "r²SCAN relaxation, 3 runs (3 atoms, spin-polarised): from 15 s (128 k-points, 2 steps) to 2.1 min (600 k-points, 12 steps) on 4 vCPUs (Intel Xeon), summing to 2.7 min.", "r²SCAN single point with band energies (6 atoms, 300 k-points, bands at 132 k-points, spin-polarised): 32 s on 16 vCPUs (Intel Xeon).", "r²SCAN single point with band energies, 2 runs (6 atoms, spin-polarised): 28 s (60 k-points, bands at 9 k-points) and 71 s (300 k-points, bands at 10 k-points) on 4 vCPUs (Intel Xeon).", "r²SCAN+SOC single point with band energies (6 atoms, 60 k-points, bands at 9 k-points): 95 s on 4 vCPUs (Intel Xeon).", "r²SCAN+SOC single point with band energies (6 atoms, 60 k-points, with a search for the band edges over many further k-points): 2.5 min on 16 vCPUs (Intel Xeon).", "Together these used 89 vCPU-minutes."]}}